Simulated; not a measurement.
{"series": "Thermal ALD on Rh(111) from Rh(CH2CHCH2)(CO)2", "what_changes": "the co-reactant", "about": "These values are gathered from the members' own records, and the series may have further members that aren't given here. A pair of members is compared in the methods that have both. The methods disagree on it if two put it in opposite orders, each by more than any stated margin, and it's otherwise too close to tell if one is within that margin. Signs are counted likewise. A percentage is null where the mean size is within the margin. Agreement between methods doesn't show that they're right.", "quantities": [{"quantity": "the lowest temperature at which the film grows, limited or not, in K", "methods_and_checks": ["Our own mean-field simulations of thermal ALD on one face of the film, every 25 °C from 50 to 650 °C, with rate constants from plane-wave DFT: rev-vdW-DF2's structures and vibrations, and each functional's single points. The model has only the film's own surface and buries free carbon only where a quantity says so, so it can miss the decomposition that ends a real window. It assumes that by-products never return, so that an uphill cycle can run, that a dose of Si or B limits itself, and that just one layer of a compound film can react in a cycle, and mixes freely. It also assumes that H and a co-reactant's own species don't crowd the precursor's, though in DFT's layers they do. Many windows rest on that, so a note gives rev-vdW-DF2's value with shared crowding where it differs. Each cycle has its own list of steps, whose choice can change a carbon-bearing precursor's growth hundreds of times, and decide whether there is any. A full layer can jam, since a step's products need their whole size in it, which can give a false lack of growth. Growth counts as the film's where it's near its composition, the precursor doesn't go on depositing with its residues, and no one foreign solid stays favoured, with over one atom a nm² of its foreign elements on the face, through all the doses (in unlimited growth, the precursor's) of the last cycle, or of most of the last ones where they swing. One usually is after some dose, so a real film may be impure. Growth doesn't count as self-limited where a longer dose of the precursor, or of a co-reactant with Al or Zn, was found to raise the deposit steeply, to several layers. All four functionals put every checked deposition from a halide, a carbonyl or RuO4 too far uphill, by about half of its enthalpy's mean size, so a lack of growth, or etching, may be false even where they agree. This model missed our pass mark against published processes (70% of each outcome right, and temperatures within 50 K, better than guessing their median and 75% in order). So did an earlier version, whose cases guided its changes. It ran at its own doses, on flat faces, and is fitted to no case, but wasn't built blind to any. Growth counted, self-limited or not, at any temperature that the paper tried, unless one foreign solid stayed favoured. The figures are rev-vdW-DF2's. Its new cases are too few for a pass. Of 6 processes that grew the metal, it grew it in 3, but all of those are just old cases with one more dose. In 6 that grew an oxide or a nitride, it grew no metal, but nothing else either. For 7 precursors, its temperatures of decomposition were a mean 219 K from the published ones (42% of the absolute temperature; +162 K with its sign), or 120 K (23%; +40 K) if their carbon can become graphite, against 85 K for guessing their median. Many of the published ones are only upper bounds, and one is disputed. On the old cases, which are no test of the changes, it grew the metal in 19 of the 24 that did (RPBE in 4, and rev-vdW-DF2 in 2 if every adsorbate crowds every other), and wrongly in 3 of the 11 that didn't. It was off by 78 K (16%; +58 K) in 18 lowest reported temperatures of growth, against 47 K for guessing, and by 267 K (50%; +255 K) in 8 of decomposition, or 126 K (24%; +37 K) with graphite, against 86 K. Temperatures outside 50 to 650 °C count as those ends, and without graphite 9 of the 15 precursors didn't decompose below 650 °C. Most of the processes that grew the metal burn the ligands of Ru, Rh or Ir, and none confirms the model's growth from a chloride, or of a silicide or an aluminide. The model also missed our pass mark on published processes for Co, Cu, Ni, Pt, W and four nitrides, with no silicide or aluminide among them. They were listed beforehand, but the model was then changed after runs on closely related cycles, and a few weren't calculated. In rev-vdW-DF2 it grew the metal in 13 of 15 that did (7 if every adsorbate crowds every other, and 4 in RPBE), though two of those were only a Cu precursor's own decomposition. The count stayed at 13 until more of nitrogen's steps were added, which made it 14, but that came after these results had been seen, so the gain is no test. It grew the metal in just 2 of 12 more that had been set aside as poorer tests. It grew a conducting nitride in 2 of 10 that did, and only from 450 °C. Of 28 that gave an oxide, another nitride or nothing, it wrongly grew the conductor in 11 (4 with that crowding), and nothing in 14. With O₂ or O₃ as the only co-reactant, all 12 processes of Co, Cu, Ni and W really gave oxides, but it gave the metal in 7. It was off by a mean 122 K (23% of the absolute temperature; +89 K with its sign) in 11 lowest reported temperatures of growth, most of all on the nitrides, against 79 K for guessing their median. In 11 temperatures of decomposition, many only bounds and none on Cu or Ni, it was off by 264 K (51%; +264 K), or 135 K (26%; +84 K) with graphite, against 66 K. Those figures count as 650 °C the 2 that didn't grow below that, and the 7 that didn't decompose (1 with graphite)."], "members": [{"member": "(CH3)2NNH2", "note": "None up to 923 K in rev-vdW-DF2, r²SCAN+rVV10, optB88-vdW and RPBE. The cycles already deposit from 473 K in rev-vdW-DF2 (solid C), 498 K in r²SCAN+rVV10 (solid C), 448 K in optB88-vdW (solid C) and 473 K in RPBE (solid C), and only the favouring of that solid keeps this from counting. How much of it would form wasn't calculated. The precursor's carbon has no sink in the model's main runs, so any that stays shuts the face, and limits the growth by assumption. A lack of deposition by the precursor alone, or a window's upper end, is therefore no sign that it's stable. Such swings need the model's uniform layer, and may not be real."}, {"member": "(CH3)3CNH2", "note": "None up to 923 K in rev-vdW-DF2, r²SCAN+rVV10, optB88-vdW and RPBE. The cycles already deposit from 498 K in rev-vdW-DF2 (solid C), 498 K in r²SCAN+rVV10 (solid C), 473 K in optB88-vdW (solid C) and 473 K in RPBE (solid C), and only the favouring of that solid keeps this from counting. How much of it would form wasn't calculated. The precursor's carbon has no sink in the model's main runs, so any that stays shuts the face, and limits the growth by assumption. A lack of deposition by the precursor alone, or a window's upper end, is therefore no sign that it's stable."}, {"member": "CH3CH(CH3)OH", "note": "None up to 923 K in rev-vdW-DF2, r²SCAN+rVV10, optB88-vdW and RPBE. The cycles already deposit from 498 K in rev-vdW-DF2 (solid C), 498 K in r²SCAN+rVV10 (solid C), 473 K in optB88-vdW (solid C) and 473 K in RPBE (solid C), and only the favouring of that solid keeps this from counting. How much of it would form wasn't calculated. The precursor's carbon has no sink in the model's main runs, so any that stays shuts the face, and limits the growth by assumption. A lack of deposition by the precursor alone, or a window's upper end, is therefore no sign that it's stable."}, {"member": "CH3CH2I and then H2", "note": "The cycles already deposit from 348 K in RPBE (solid C), and only the favouring of that solid keeps this from counting. How much of it would form wasn't calculated. The model keeps such atoms on top, for another dose to remove, so a real film may be less pure, or that solid. The precursor's carbon has no sink in the model's main runs, so any that stays shuts the face, and limits the growth by assumption. A lack of deposition by the precursor alone, or a window's upper end, is therefore no sign that it's stable.", "rev-vdW-DF2": 373.0, "r²SCAN+rVV10": 398.0, "optB88-vdW": 348.0, "RPBE": 423.0}, {"member": "CH3CH2OH", "note": "None up to 923 K in rev-vdW-DF2, r²SCAN+rVV10, optB88-vdW and RPBE. The cycles already deposit from 498 K in rev-vdW-DF2 (solid C), 498 K in r²SCAN+rVV10 (solid C), 473 K in optB88-vdW (solid C) and 473 K in RPBE (solid C), and only the favouring of that solid keeps this from counting. How much of it would form wasn't calculated. The precursor's carbon has no sink in the model's main runs, so any that stays shuts the face, and limits the growth by assumption. A lack of deposition by the precursor alone, or a window's upper end, is therefore no sign that it's stable."}, {"member": "CH3OH", "note": "None up to 923 K in rev-vdW-DF2, r²SCAN+rVV10, optB88-vdW and RPBE. The cycles already deposit from 498 K in rev-vdW-DF2 (solid C), 498 K in r²SCAN+rVV10 (solid C), 473 K in optB88-vdW (solid C) and 473 K in RPBE (solid C), and only the favouring of that solid keeps this from counting. How much of it would form wasn't calculated. The precursor's carbon has no sink in the model's main runs, so any that stays shuts the face, and limits the growth by assumption. A lack of deposition by the precursor alone, or a window's upper end, is therefore no sign that it's stable."}, {"member": "H2", "note": "The cycles already deposit from 348 K in RPBE (solid C), and only the favouring of that solid keeps this from counting. How much of it would form wasn't calculated. The model keeps such atoms on top, for another dose to remove, so a real film may be less pure, or that solid. The precursor's carbon has no sink in the model's main runs, so any that stays shuts the face, and limits the growth by assumption. A lack of deposition by the precursor alone, or a window's upper end, is therefore no sign that it's stable.", "rev-vdW-DF2": 373.0, "r²SCAN+rVV10": 398.0, "optB88-vdW": 348.0, "RPBE": 423.0}, {"member": "H2O", "note": "None up to 923 K in rev-vdW-DF2, r²SCAN+rVV10, optB88-vdW and RPBE. The cycles already deposit from 498 K in rev-vdW-DF2 (solid C), 498 K in r²SCAN+rVV10 (solid C), 473 K in optB88-vdW (solid C) and 473 K in RPBE (solid C), and only the favouring of that solid keeps this from counting. How much of it would form wasn't calculated. The precursor's carbon has no sink in the model's main runs, so any that stays shuts the face, and limits the growth by assumption. A lack of deposition by the precursor alone, or a window's upper end, is therefore no sign that it's stable."}, {"member": "H2O2", "note": "None up to 923 K in RPBE. With shared crowding, none. The cycles already deposit from 448 K in rev-vdW-DF2 (solid C), 373 K in r²SCAN+rVV10 (solid C), 423 K in optB88-vdW (solid C) and 448 K in RPBE (solid C), and only the favouring of that solid keeps this from counting. How much of it would form wasn't calculated. At 225 °C rev-vdW-DF2 favours solid C after Rh(CH2CHCH2)(CO)2, by 1.21 eV an atom; and RhO2 after H2O2, by 0.08 eV an atom. The model keeps such atoms on top, for another dose to remove, so a real film may be less pure, or that solid. Its outcome depends on steps whose tops weren't found. The precursor's carbon has no sink in the model's main runs, so any that stays shuts the face, and limits the growth by assumption. A lack of deposition by the precursor alone, or a window's upper end, is therefore no sign that it's stable.", "rev-vdW-DF2": 473.0, "r²SCAN+rVV10": 523.0, "optB88-vdW": 473.0}, {"member": "HCHO", "note": "None up to 923 K in rev-vdW-DF2, r²SCAN+rVV10, optB88-vdW and RPBE. The cycles already deposit from 373 K in rev-vdW-DF2 (solid C), 423 K in r²SCAN+rVV10 (solid C), 373 K in optB88-vdW (solid C) and 448 K in RPBE (solid C), and only the favouring of that solid keeps this from counting. How much of it would form wasn't calculated. The precursor's carbon has no sink in the model's main runs, so any that stays shuts the face, and limits the growth by assumption. A lack of deposition by the precursor alone, or a window's upper end, is therefore no sign that it's stable."}, {"member": "HCOOH", "note": "None up to 923 K in rev-vdW-DF2, r²SCAN+rVV10, optB88-vdW and RPBE. The cycles already deposit from 473 K in rev-vdW-DF2 (solid C), 498 K in r²SCAN+rVV10 (solid C), 448 K in optB88-vdW (solid C) and 473 K in RPBE (solid C), and only the favouring of that solid keeps this from counting. How much of it would form wasn't calculated. The precursor's carbon has no sink in the model's main runs, so any that stays shuts the face, and limits the growth by assumption. A lack of deposition by the precursor alone, or a window's upper end, is therefore no sign that it's stable."}, {"member": "HI and then H2", "note": "None up to 923 K in RPBE. With shared crowding, 473 K. The cycles already deposit from 348 K in RPBE (solid C), and only the favouring of that solid keeps this from counting. How much of it would form wasn't calculated. The model keeps such atoms on top, for another dose to remove, so a real film may be less pure, or that solid. The precursor's carbon has no sink in the model's main runs, so any that stays shuts the face, and limits the growth by assumption. A lack of deposition by the precursor alone, or a window's upper end, is therefore no sign that it's stable.", "rev-vdW-DF2": 373.0, "r²SCAN+rVV10": 398.0, "optB88-vdW": 348.0}, {"member": "N2H4", "note": "None up to 923 K in r²SCAN+rVV10, optB88-vdW and RPBE. With shared crowding, none. The cycles already deposit from 498 K in rev-vdW-DF2 (solid C), 498 K in r²SCAN+rVV10 (solid C), 473 K in optB88-vdW (solid C) and 473 K in RPBE (solid C), and only the favouring of that solid keeps this from counting. How much of it would form wasn't calculated. At 250 °C rev-vdW-DF2 favours solid C after Rh(CH2CHCH2)(CO)2, by 1.20 eV an atom. The model keeps such atoms on top, for another dose to remove, so a real film may be less pure, or that solid. The precursor's carbon has no sink in the model's main runs, so any that stays shuts the face, and limits the growth by assumption. A lack of deposition by the precursor alone, or a window's upper end, is therefore no sign that it's stable. Growth counts as self-limited at 250 °C in rev-vdW-DF2, though it's unlimited at a lower temperature. Only thresholds tell the two apart, so it may still rise in step with the dose.", "rev-vdW-DF2": 523.0}, {"member": "N2O", "note": "None up to 923 K in rev-vdW-DF2, r²SCAN+rVV10, optB88-vdW and RPBE. The cycles already deposit from 473 K in rev-vdW-DF2 (solid C), 498 K in r²SCAN+rVV10 (solid C), 448 K in optB88-vdW (solid C) and 473 K in RPBE (solid C), and only the favouring of that solid keeps this from counting. How much of it would form wasn't calculated. The precursor's carbon has no sink in the model's main runs, so any that stays shuts the face, and limits the growth by assumption. A lack of deposition by the precursor alone, or a window's upper end, is therefore no sign that it's stable."}, {"member": "NH3", "note": "None up to 923 K in rev-vdW-DF2, r²SCAN+rVV10, optB88-vdW and RPBE. The cycles already deposit from 498 K in rev-vdW-DF2 (solid C), 498 K in r²SCAN+rVV10 (solid C), 473 K in optB88-vdW (solid C) and 473 K in RPBE (solid C), and only the favouring of that solid keeps this from counting. How much of it would form wasn't calculated. The precursor's carbon has no sink in the model's main runs, so any that stays shuts the face, and limits the growth by assumption. A lack of deposition by the precursor alone, or a window's upper end, is therefore no sign that it's stable."}, {"member": "NH3 and then H2", "note": "The cycles already deposit from 348 K in RPBE (solid C), and only the favouring of that solid keeps this from counting. How much of it would form wasn't calculated. The model keeps such atoms on top, for another dose to remove, so a real film may be less pure, or that solid. The precursor's carbon has no sink in the model's main runs, so any that stays shuts the face, and limits the growth by assumption. A lack of deposition by the precursor alone, or a window's upper end, is therefore no sign that it's stable.", "rev-vdW-DF2": 373.0, "r²SCAN+rVV10": 398.0, "optB88-vdW": 348.0, "RPBE": 423.0}, {"member": "O2", "note": "None up to 923 K in RPBE. With shared crowding, none. The cycles already deposit from 448 K in r²SCAN+rVV10 (solid C) and 448 K in RPBE (solid C), and only the favouring of that solid keeps this from counting. How much of it would form wasn't calculated. The model keeps such atoms on top, for another dose to remove, so a real film may be less pure, or that solid. Its outcome depends on steps whose tops weren't found. The precursor's carbon has no sink in the model's main runs, so any that stays shuts the face, and limits the growth by assumption. A lack of deposition by the precursor alone, or a window's upper end, is therefore no sign that it's stable. RhO2 leaves as fast as its vapour pressure in the model allows at 350 to 400 °C in RPBE. That rate is an upper bound, and the pressure can be several powers of ten off, so any etching, onset or end of growth there is unsure.", "rev-vdW-DF2": 448.0, "r²SCAN+rVV10": 498.0, "optB88-vdW": 448.0}, {"member": "O2 and then CH3OH", "note": "None up to 923 K in RPBE. With shared crowding, none. The cycles already deposit from 398 K in rev-vdW-DF2 (solid C), 448 K in r²SCAN+rVV10 (solid C) and 448 K in RPBE (solid C), and only the favouring of that solid keeps this from counting. How much of it would form wasn't calculated. At 225 °C rev-vdW-DF2 favours solid C after Rh(CH2CHCH2)(CO)2, by 1.21 eV an atom; and RhO2 after O2, by 0.38 eV an atom; and C after CH3OH, by 0.20 eV an atom. The model keeps such atoms on top, for another dose to remove, so a real film may be less pure, or that solid. The precursor's carbon has no sink in the model's main runs, so any that stays shuts the face, and limits the growth by assumption. A lack of deposition by the precursor alone, or a window's upper end, is therefore no sign that it's stable. RhO2 leaves as fast as its vapour pressure in the model allows at 350 to 400 °C in RPBE. That rate is an upper bound, and the pressure can be several powers of ten off, so any etching, onset or end of growth there is unsure. Such swings need the model's uniform layer, and may not be real.", "rev-vdW-DF2": 448.0, "r²SCAN+rVV10": 498.0, "optB88-vdW": 423.0}, {"member": "O2 and then H2", "note": "The cycles already deposit from 323 K in rev-vdW-DF2 (solid C), 323 K in r²SCAN+rVV10 (solid Rh2O3) and 348 K in RPBE (solid C), and only the favouring of that solid keeps this from counting. How much of it would form wasn't calculated. The model keeps such atoms on top, for another dose to remove, so a real film may be less pure, or that solid. Its outcome depends on steps whose tops weren't found. The precursor's carbon has no sink in the model's main runs, so any that stays shuts the face, and limits the growth by assumption. A lack of deposition by the precursor alone, or a window's upper end, is therefore no sign that it's stable. RhO2 leaves as fast as its vapour pressure in the model allows at 350 to 400 °C in RPBE. That rate is an upper bound, and the pressure can be several powers of ten off, so any etching, onset or end of growth there is unsure.", "rev-vdW-DF2": 348.0, "r²SCAN+rVV10": 348.0, "optB88-vdW": 373.0, "RPBE": 398.0}, {"member": "O2 and then NH3", "note": "None up to 923 K in RPBE. With shared crowding, none. The cycles already deposit from 448 K in r²SCAN+rVV10 (solid C), 423 K in optB88-vdW (solid C) and 448 K in RPBE (solid C), and only the favouring of that solid keeps this from counting. How much of it would form wasn't calculated. At 225 °C rev-vdW-DF2 favours solid C after Rh(CH2CHCH2)(CO)2, by 1.24 eV an atom; and RhO2 after O2, by 0.38 eV an atom; and RhO2 after NH3, by 0.38 eV an atom. The model keeps such atoms on top, for another dose to remove, so a real film may be less pure, or that solid. Its outcome depends on steps whose tops weren't found. The precursor's carbon has no sink in the model's main runs, so any that stays shuts the face, and limits the growth by assumption. A lack of deposition by the precursor alone, or a window's upper end, is therefore no sign that it's stable. RhO2 leaves as fast as its vapour pressure in the model allows at 350 to 400 °C in RPBE. That rate is an upper bound, and the pressure can be several powers of ten off, so any etching, onset or end of growth there is unsure. Such swings need the model's uniform layer, and may not be real.", "rev-vdW-DF2": 448.0, "r²SCAN+rVV10": 498.0, "optB88-vdW": 448.0}, {"member": "O3", "note": "None up to 923 K in RPBE. With shared crowding, none. The cycles already deposit from 498 K in RPBE (solid C), and only the favouring of that solid keeps this from counting. How much of it would form wasn't calculated. The model keeps such atoms on top, for another dose to remove, so a real film may be less pure, or that solid. Its outcome depends on steps whose tops weren't found. The precursor's carbon has no sink in the model's main runs, so any that stays shuts the face, and limits the growth by assumption. A lack of deposition by the precursor alone, or a window's upper end, is therefore no sign that it's stable.", "rev-vdW-DF2": 448.0, "r²SCAN+rVV10": 498.0, "optB88-vdW": 448.0}, {"member": "O3 and then H2", "note": "With shared crowding, none. The model keeps such atoms on top, for another dose to remove, so a real film may be less pure, or that solid. The precursor's carbon has no sink in the model's main runs, so any that stays shuts the face, and limits the growth by assumption. A lack of deposition by the precursor alone, or a window's upper end, is therefore no sign that it's stable.", "rev-vdW-DF2": 348.0, "r²SCAN+rVV10": 348.0, "optB88-vdW": 373.0, "RPBE": 348.0}, {"member": "chd", "note": "None up to 923 K in rev-vdW-DF2 and RPBE. The cycles already deposit from 373 K in rev-vdW-DF2 (solid C) and 798 K in RPBE (solid C), and only the favouring of that solid keeps this from counting. How much of it would form wasn't calculated. The precursor's carbon has no sink in the model's main runs, so any that stays shuts the face, and limits the growth by assumption. A lack of deposition by the precursor alone, or a window's upper end, is therefore no sign that it's stable. Such swings need the model's uniform layer, and may not be real.", "r²SCAN+rVV10": 398.0, "optB88-vdW": 348.0}], "agreement": {"all methods but RPBE": {"on_each_member's_sign": {"agree": 12, "disagree": 0}, "on_each_pair's_order": {"agree": 35, "disagree": 0, "too_close_to_tell": 31}}, "all methods": {"on_each_member's_sign": {"agree": 12, "disagree": 0}, "on_each_pair's_order": {"agree": 35, "disagree": 0, "too_close_to_tell": 31}}, "r²SCAN+rVV10 against rev-vdW-DF2": {"on_each_member's_sign": {"agree": 11, "disagree": 0}, "on_each_pair's_order": {"agree": 30, "disagree": 0}, "mean_difference": 31.8, "mean_absolute_difference_as_percent_of_the_mean_size": 7.9, "mean_absolute_difference_in_changes_between_members_as_percent_of_their_mean_size": 40.7}, "optB88-vdW against rev-vdW-DF2": {"on_each_member's_sign": {"agree": 11, "disagree": 0}, "on_each_pair's_order": {"agree": 30, "disagree": 0}, "mean_difference": -6.82, "mean_absolute_difference_as_percent_of_the_mean_size": 3.9, "mean_absolute_difference_in_changes_between_members_as_percent_of_their_mean_size": 40.7}, "RPBE against rev-vdW-DF2": {"on_each_member's_sign": {"agree": 5, "disagree": 0}, "on_each_pair's_order": {"agree": 0, "disagree": 0, "too_close_to_tell": 10}, "mean_difference": 40.0, "mean_absolute_difference_as_percent_of_the_mean_size": 11.0, "mean_absolute_difference_in_changes_between_members_as_percent_of_their_mean_size": null}}}, {"quantity": "the width of the film's window of self-limited growth up to 400 °C, in K (25 for each temperature in it)", "methods_and_checks": ["Our own mean-field simulations of thermal ALD on one face of the film, every 25 °C from 50 to 650 °C, with rate constants from plane-wave DFT: rev-vdW-DF2's structures and vibrations, and each functional's single points. The model has only the film's own surface and buries free carbon only where a quantity says so, so it can miss the decomposition that ends a real window. It assumes that by-products never return, so that an uphill cycle can run, that a dose of Si or B limits itself, and that just one layer of a compound film can react in a cycle, and mixes freely. It also assumes that H and a co-reactant's own species don't crowd the precursor's, though in DFT's layers they do. Many windows rest on that, so a note gives rev-vdW-DF2's value with shared crowding where it differs. Each cycle has its own list of steps, whose choice can change a carbon-bearing precursor's growth hundreds of times, and decide whether there is any. A full layer can jam, since a step's products need their whole size in it, which can give a false lack of growth. Growth counts as the film's where it's near its composition, the precursor doesn't go on depositing with its residues, and no one foreign solid stays favoured, with over one atom a nm² of its foreign elements on the face, through all the doses (in unlimited growth, the precursor's) of the last cycle, or of most of the last ones where they swing. One usually is after some dose, so a real film may be impure. Growth doesn't count as self-limited where a longer dose of the precursor, or of a co-reactant with Al or Zn, was found to raise the deposit steeply, to several layers. All four functionals put every checked deposition from a halide, a carbonyl or RuO4 too far uphill, by about half of its enthalpy's mean size, so a lack of growth, or etching, may be false even where they agree. This model missed our pass mark against published processes (70% of each outcome right, and temperatures within 50 K, better than guessing their median and 75% in order). So did an earlier version, whose cases guided its changes. It ran at its own doses, on flat faces, and is fitted to no case, but wasn't built blind to any. Growth counted, self-limited or not, at any temperature that the paper tried, unless one foreign solid stayed favoured. The figures are rev-vdW-DF2's. Its new cases are too few for a pass. Of 6 processes that grew the metal, it grew it in 3, but all of those are just old cases with one more dose. In 6 that grew an oxide or a nitride, it grew no metal, but nothing else either. For 7 precursors, its temperatures of decomposition were a mean 219 K from the published ones (42% of the absolute temperature; +162 K with its sign), or 120 K (23%; +40 K) if their carbon can become graphite, against 85 K for guessing their median. Many of the published ones are only upper bounds, and one is disputed. On the old cases, which are no test of the changes, it grew the metal in 19 of the 24 that did (RPBE in 4, and rev-vdW-DF2 in 2 if every adsorbate crowds every other), and wrongly in 3 of the 11 that didn't. It was off by 78 K (16%; +58 K) in 18 lowest reported temperatures of growth, against 47 K for guessing, and by 267 K (50%; +255 K) in 8 of decomposition, or 126 K (24%; +37 K) with graphite, against 86 K. Temperatures outside 50 to 650 °C count as those ends, and without graphite 9 of the 15 precursors didn't decompose below 650 °C. Most of the processes that grew the metal burn the ligands of Ru, Rh or Ir, and none confirms the model's growth from a chloride, or of a silicide or an aluminide. The model also missed our pass mark on published processes for Co, Cu, Ni, Pt, W and four nitrides, with no silicide or aluminide among them. They were listed beforehand, but the model was then changed after runs on closely related cycles, and a few weren't calculated. In rev-vdW-DF2 it grew the metal in 13 of 15 that did (7 if every adsorbate crowds every other, and 4 in RPBE), though two of those were only a Cu precursor's own decomposition. The count stayed at 13 until more of nitrogen's steps were added, which made it 14, but that came after these results had been seen, so the gain is no test. It grew the metal in just 2 of 12 more that had been set aside as poorer tests. It grew a conducting nitride in 2 of 10 that did, and only from 450 °C. Of 28 that gave an oxide, another nitride or nothing, it wrongly grew the conductor in 11 (4 with that crowding), and nothing in 14. With O₂ or O₃ as the only co-reactant, all 12 processes of Co, Cu, Ni and W really gave oxides, but it gave the metal in 7. It was off by a mean 122 K (23% of the absolute temperature; +89 K with its sign) in 11 lowest reported temperatures of growth, most of all on the nitrides, against 79 K for guessing their median. In 11 temperatures of decomposition, many only bounds and none on Cu or Ni, it was off by 264 K (51%; +264 K), or 135 K (26%; +84 K) with graphite, against 66 K. Those figures count as 650 °C the 2 that didn't grow below that, and the 7 that didn't decompose (1 with graphite)."], "members": [{"member": "(CH3)2NNH2", "note": "The precursor's carbon has no sink in the model's main runs, so any that stays shuts the face, and limits the growth by assumption. A lack of deposition by the precursor alone, or a window's upper end, is therefore no sign that it's stable. Such swings need the model's uniform layer, and may not be real.", "rev-vdW-DF2": 0.0, "r²SCAN+rVV10": 0.0, "optB88-vdW": 0.0, "RPBE": 0.0}, {"member": "(CH3)3CNH2", "note": "The precursor's carbon has no sink in the model's main runs, so any that stays shuts the face, and limits the growth by assumption. A lack of deposition by the precursor alone, or a window's upper end, is therefore no sign that it's stable.", "rev-vdW-DF2": 0.0, "r²SCAN+rVV10": 0.0, "optB88-vdW": 0.0, "RPBE": 0.0}, {"member": "CH3CH(CH3)OH", "note": "The precursor's carbon has no sink in the model's main runs, so any that stays shuts the face, and limits the growth by assumption. A lack of deposition by the precursor alone, or a window's upper end, is therefore no sign that it's stable.", "rev-vdW-DF2": 0.0, "r²SCAN+rVV10": 0.0, "optB88-vdW": 0.0, "RPBE": 0.0}, {"member": "CH3CH2I and then H2", "note": "The precursor's own deposition leaves 75 K of rev-vdW-DF2's window if its carbon can also become graphite with no barrier. The model keeps such atoms on top, for another dose to remove, so a real film may be less pure, or that solid. The precursor's carbon has no sink in the model's main runs, so any that stays shuts the face, and limits the growth by assumption. A lack of deposition by the precursor alone, or a window's upper end, is therefore no sign that it's stable."}, {"member": "CH3CH2OH", "note": "The precursor's carbon has no sink in the model's main runs, so any that stays shuts the face, and limits the growth by assumption. A lack of deposition by the precursor alone, or a window's upper end, is therefore no sign that it's stable.", "rev-vdW-DF2": 0.0, "r²SCAN+rVV10": 0.0, "optB88-vdW": 0.0, "RPBE": 0.0}, {"member": "CH3OH", "note": "The precursor's carbon has no sink in the model's main runs, so any that stays shuts the face, and limits the growth by assumption. A lack of deposition by the precursor alone, or a window's upper end, is therefore no sign that it's stable.", "rev-vdW-DF2": 0.0, "r²SCAN+rVV10": 0.0, "optB88-vdW": 0.0, "RPBE": 0.0}, {"member": "H2", "note": "The precursor's own deposition leaves 75 K of rev-vdW-DF2's window if its carbon can also become graphite with no barrier. The model keeps such atoms on top, for another dose to remove, so a real film may be less pure, or that solid. The precursor's carbon has no sink in the model's main runs, so any that stays shuts the face, and limits the growth by assumption. A lack of deposition by the precursor alone, or a window's upper end, is therefore no sign that it's stable."}, {"member": "H2O", "note": "The precursor's carbon has no sink in the model's main runs, so any that stays shuts the face, and limits the growth by assumption. A lack of deposition by the precursor alone, or a window's upper end, is therefore no sign that it's stable.", "rev-vdW-DF2": 0.0, "r²SCAN+rVV10": 0.0, "optB88-vdW": 0.0, "RPBE": 0.0}, {"member": "H2O2", "note": "With shared crowding, 0 K. The precursor's own deposition leaves 0 K of rev-vdW-DF2's window if its carbon can also become graphite with no barrier. At 225 °C rev-vdW-DF2 favours solid C after Rh(CH2CHCH2)(CO)2, by 1.21 eV an atom; and RhO2 after H2O2, by 0.08 eV an atom. The model keeps such atoms on top, for another dose to remove, so a real film may be less pure, or that solid. Its outcome depends on steps whose tops weren't found. The precursor's carbon has no sink in the model's main runs, so any that stays shuts the face, and limits the growth by assumption. A lack of deposition by the precursor alone, or a window's upper end, is therefore no sign that it's stable.", "RPBE": 0.0}, {"member": "HCHO", "note": "The precursor's carbon has no sink in the model's main runs, so any that stays shuts the face, and limits the growth by assumption. A lack of deposition by the precursor alone, or a window's upper end, is therefore no sign that it's stable.", "rev-vdW-DF2": 0.0, "r²SCAN+rVV10": 0.0, "optB88-vdW": 0.0, "RPBE": 0.0}, {"member": "HCOOH", "note": "The precursor's carbon has no sink in the model's main runs, so any that stays shuts the face, and limits the growth by assumption. A lack of deposition by the precursor alone, or a window's upper end, is therefore no sign that it's stable.", "rev-vdW-DF2": 0.0, "r²SCAN+rVV10": 0.0, "optB88-vdW": 0.0, "RPBE": 0.0}, {"member": "HI and then H2", "note": "With shared crowding, 25 K. The precursor's own deposition leaves 75 K of rev-vdW-DF2's window if its carbon can also become graphite with no barrier. The model keeps such atoms on top, for another dose to remove, so a real film may be less pure, or that solid. The precursor's carbon has no sink in the model's main runs, so any that stays shuts the face, and limits the growth by assumption. A lack of deposition by the precursor alone, or a window's upper end, is therefore no sign that it's stable.", "RPBE": 0.0}, {"member": "N2H4", "note": "With shared crowding, 0 K. The precursor's own deposition leaves 0 K of rev-vdW-DF2's window if its carbon can also become graphite with no barrier. At 250 °C rev-vdW-DF2 favours solid C after Rh(CH2CHCH2)(CO)2, by 1.20 eV an atom. The model keeps such atoms on top, for another dose to remove, so a real film may be less pure, or that solid. The precursor's carbon has no sink in the model's main runs, so any that stays shuts the face, and limits the growth by assumption. A lack of deposition by the precursor alone, or a window's upper end, is therefore no sign that it's stable. Growth counts as self-limited at 250 °C in rev-vdW-DF2, though it's unlimited at a lower temperature. Only thresholds tell the two apart, so it may still rise in step with the dose.", "r²SCAN+rVV10": 0.0, "optB88-vdW": 0.0, "RPBE": 0.0}, {"member": "N2O", "note": "The precursor's carbon has no sink in the model's main runs, so any that stays shuts the face, and limits the growth by assumption. A lack of deposition by the precursor alone, or a window's upper end, is therefore no sign that it's stable.", "rev-vdW-DF2": 0.0, "r²SCAN+rVV10": 0.0, "optB88-vdW": 0.0, "RPBE": 0.0}, {"member": "NH3", "note": "The precursor's carbon has no sink in the model's main runs, so any that stays shuts the face, and limits the growth by assumption. A lack of deposition by the precursor alone, or a window's upper end, is therefore no sign that it's stable.", "rev-vdW-DF2": 0.0, "r²SCAN+rVV10": 0.0, "optB88-vdW": 0.0, "RPBE": 0.0}, {"member": "NH3 and then H2", "note": "The precursor's own deposition leaves 75 K of rev-vdW-DF2's window if its carbon can also become graphite with no barrier. The model keeps such atoms on top, for another dose to remove, so a real film may be less pure, or that solid. The precursor's carbon has no sink in the model's main runs, so any that stays shuts the face, and limits the growth by assumption. A lack of deposition by the precursor alone, or a window's upper end, is therefore no sign that it's stable."}, {"member": "O2", "note": "With shared crowding, 0 K. The precursor's own deposition leaves 25 K of rev-vdW-DF2's window if its carbon can also become graphite with no barrier. The model keeps such atoms on top, for another dose to remove, so a real film may be less pure, or that solid. Its outcome depends on steps whose tops weren't found. The precursor's carbon has no sink in the model's main runs, so any that stays shuts the face, and limits the growth by assumption. A lack of deposition by the precursor alone, or a window's upper end, is therefore no sign that it's stable. RhO2 leaves as fast as its vapour pressure in the model allows at 350 to 400 °C in RPBE. That rate is an upper bound, and the pressure can be several powers of ten off, so any etching, onset or end of growth there is unsure.", "RPBE": 0.0}, {"member": "O2 and then CH3OH", "note": "With shared crowding, 0 K. The precursor's own deposition leaves 25 K of rev-vdW-DF2's window if its carbon can also become graphite with no barrier. At 225 °C rev-vdW-DF2 favours solid C after Rh(CH2CHCH2)(CO)2, by 1.21 eV an atom; and RhO2 after O2, by 0.38 eV an atom; and C after CH3OH, by 0.20 eV an atom. The model keeps such atoms on top, for another dose to remove, so a real film may be less pure, or that solid. The precursor's carbon has no sink in the model's main runs, so any that stays shuts the face, and limits the growth by assumption. A lack of deposition by the precursor alone, or a window's upper end, is therefore no sign that it's stable. RhO2 leaves as fast as its vapour pressure in the model allows at 350 to 400 °C in RPBE. That rate is an upper bound, and the pressure can be several powers of ten off, so any etching, onset or end of growth there is unsure. Such swings need the model's uniform layer, and may not be real.", "RPBE": 0.0}, {"member": "O2 and then H2", "note": "The model keeps such atoms on top, for another dose to remove, so a real film may be less pure, or that solid. Its outcome depends on steps whose tops weren't found. The precursor's carbon has no sink in the model's main runs, so any that stays shuts the face, and limits the growth by assumption. A lack of deposition by the precursor alone, or a window's upper end, is therefore no sign that it's stable. RhO2 leaves as fast as its vapour pressure in the model allows at 350 to 400 °C in RPBE. That rate is an upper bound, and the pressure can be several powers of ten off, so any etching, onset or end of growth there is unsure."}, {"member": "O2 and then NH3", "note": "With shared crowding, 0 K. The precursor's own deposition leaves 25 K of rev-vdW-DF2's window if its carbon can also become graphite with no barrier. At 225 °C rev-vdW-DF2 favours solid C after Rh(CH2CHCH2)(CO)2, by 1.24 eV an atom; and RhO2 after O2, by 0.38 eV an atom; and RhO2 after NH3, by 0.38 eV an atom. The model keeps such atoms on top, for another dose to remove, so a real film may be less pure, or that solid. Its outcome depends on steps whose tops weren't found. The precursor's carbon has no sink in the model's main runs, so any that stays shuts the face, and limits the growth by assumption. A lack of deposition by the precursor alone, or a window's upper end, is therefore no sign that it's stable. RhO2 leaves as fast as its vapour pressure in the model allows at 350 to 400 °C in RPBE. That rate is an upper bound, and the pressure can be several powers of ten off, so any etching, onset or end of growth there is unsure. Such swings need the model's uniform layer, and may not be real.", "RPBE": 0.0}, {"member": "O3", "note": "With shared crowding, 0 K. The precursor's own deposition leaves 25 K of rev-vdW-DF2's window if its carbon can also become graphite with no barrier. The model keeps such atoms on top, for another dose to remove, so a real film may be less pure, or that solid. Its outcome depends on steps whose tops weren't found. The precursor's carbon has no sink in the model's main runs, so any that stays shuts the face, and limits the growth by assumption. A lack of deposition by the precursor alone, or a window's upper end, is therefore no sign that it's stable.", "RPBE": 0.0}, {"member": "O3 and then H2", "note": "With shared crowding, 0 K. The model keeps such atoms on top, for another dose to remove, so a real film may be less pure, or that solid. The precursor's carbon has no sink in the model's main runs, so any that stays shuts the face, and limits the growth by assumption. A lack of deposition by the precursor alone, or a window's upper end, is therefore no sign that it's stable."}, {"member": "chd", "note": "The precursor's carbon has no sink in the model's main runs, so any that stays shuts the face, and limits the growth by assumption. A lack of deposition by the precursor alone, or a window's upper end, is therefore no sign that it's stable. Such swings need the model's uniform layer, and may not be real.", "rev-vdW-DF2": 0.0, "RPBE": 0.0}]}]}